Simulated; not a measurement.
{"formula": "MnNbTe5", "space_group": "Cmcm", "property": "Bader charges", "method": {"name": "r²SCAN+rVV10, with Bader's analysis of the density", "program": "our DFT code", "known_error": "In our tests on over 100 crystals, our DFT code's and VASP's mean charges of an element differed by 0.01 e in the median, and by about 0.3 e at most, in perchlorates, where our DFT code's match a calculation with all the electrons."}, "notes": ["Sites are numbered by element in the order of the structure's list, and are given only where an element's atoms differ by 0.05 e or more.", "A Bader charge is not an oxidation state: in a salt it's usually smaller, and in an alloy it also counts how the atoms share the space.", "Our own script averages the atoms' charges, and gives any maximum of the density on a bond between two like atoms of a non-metal or metalloid to those atoms.", "Electrons between the atoms, as in an electride, count as an atom's unless the density has a maximum there.", "The values leave out spin–orbit coupling.", "The remaining notes are on the crystal's structure and ground state.", "A non-collinear magnetic order, of which none was calculated, may be lower.", "r²SCAN+rVV10 can give a metal moments that are too large, or that the real one lacks, and can choose the wrong order."], "caution": "The crystal's structure or ground state is in some doubt; see the notes after the results.", "structure": {"cell": {"a": 3.707, "b": 13.635, "c": 15.464}, "sites": [["Mn", "4a", 0, 0, 0], ["Nb", "4c", 0, 0.4883, 0.25], ["Te", "4c", 0, 0.8317, 0.25], ["Te", "8f", 0, 0.1013, 0.1476], ["Te", "8f", 0, 0.386, 0.0785]], "relaxed_in": "r²SCAN+rVV10", "starting_structure": "a guess, made by putting other elements into another crystal's structure, and relaxing or resizing it with learned potentials"}, "values": {"mean_charges_e": {"Mn": 0.79, "Nb": 1.3, "Te": -0.42}, "charges_of_unlike_sites_e": {"Te1": -0.35, "Te2": -0.48, "Te3": -0.39}, "mean_basin_volumes_Å3": {"Mn": 12.3, "Nb": 14.8, "Te": 33.6}}, "ground_state": {"method": "r²SCAN+rVV10", "program": "our DFT code", "energy_above_hull_meV_per_atom": 30, "magnetic_order": "antiferromagnetic"}, "notes_on_the_results": {"notes": ["The remaining notes are on the crystal's structure and ground state.", "Another structure of this formula, one built by analogy with a form of CrNbSe₅, in space group P2_1/m, lies 17 meV per atom below the crystal."]}, "run_times": {"this_property": ["Our DFT code, r²SCAN+rVV10 single point with Bader charges (28 atoms, 126 k-points, spin-polarised): 2.1 min on 16 vCPUs (Intel Xeon)."]}}